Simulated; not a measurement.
{"reaction": "Ru(dmbd)(CO)2 + GeH4 → RuH(GeH3)(dmbd)(CO)2", "what": "Oxidative addition in the gas: the metal inserts into the Ge–H bond of GeH4.", "abbreviations": {"dmbd": "2,3-dimethylbutadiene, C6H10"}, "about": "One reaction of two uncharged molecules in the gas. The first is a precursor for atomic layer or chemical vapour deposition, a fragment of one or the product of its earlier exchanges, and the other a co-reactant, etchant, by-product or radical that it may meet. Such reactions run where doses overlap, and are only analogues of those on a surface. The reaction was listed by rule, so the same pair may react faster in another way, and its molecules may never have been made. Each is taken as a monomer, though some, such as BH3 and many of Al's, dimerise. Formulas show which atoms are joined, and no multiple bonds.", "method": {"program": "PySCF 2.15.1, in Gaussian basis sets with density fitting. Elements beyond Kr have scalar-relativistic core potentials, and lighter ones no relativity.", "search": "The learned potential OrbMol-v2 searched each molecule's shapes, conformers and spins. It sought the path from random guesses with the bonds half made, and by drawing the free molecules together, and followed each saddle down on both sides. Isomers of one complex are taken to interconvert freely.", "structures": "The lowest few forms of each molecule and the lowest path's saddles were relaxed in ωB97X-D3(BJ), in def2-TZVP with def2-SVP on C and H. So were that path's intermediates, and the reactants' complex and the deepest one where the potential binds them by over 34 kJ/mol, in one whole spin. That functional also gave the harmonic vibrations (by finite differences), the dipoles, the Mayer bond orders and the Hirshfeld charges, whose free atoms are spherical, spin-restricted Hartree–Fock ones.", "energies": "Single points on those structures in def2-TZVPD, with no counterpoise correction. ωB97M-V is the main method, and each molecule has the spin that is lowest in it. Open shells are unrestricted, and so is a singlet saddle, pair's complex or molecule with a partly filled d shell, where ωB97X-D3(BJ) finds that lower. Those states were tested for stability only in that functional, from which the others start. The d⁰ molecules of Cr, Ru and Os were tested too, unless a doubt says otherwise, but are taken as open shells only where all four functionals prefer that by 8 kJ/mol or more, since exact exchange favours it. Other singlet molecules are restricted and untested. r²SCAN has no exact exchange, and usually puts barriers too low. Spin–orbit coupling is left out, but for the levels of free O, OH and halogen atoms, which are from separate first-order PBE0 runs in our DFT code.", "thermal_terms": "Ideal gases at 1 bar, of rigid rotors with unscaled harmonic vibrations, each in one conformer. The entropy of modes under about 100 cm⁻¹ is damped by Grimme's formula. All the methods share these terms.", "rates": "Transition-state theory from the free reactants over each saddle, with Eckart's tunnelling. That is in series with their meeting, as hard spheres 5 Å across, and with the products' parting, by detailed balance with such a meeting (or for a single product, with its falling apart at kT/h). They're forward rates, in the limit of high pressure, with any complex in a steady state. An error of 10 kJ/mol changes one eightfold at 300 °C. The shared entropies' error can be tenfold too, and isn't in the spread."}, "known_errors": ["Against measurements on small molecules, ωB97M-V missed three of our five marks. Its reaction enthalpies are off by 7 kJ/mol on average (8%) in 27 cases with no transition metal, which passed, and by 20 (24%) in 14 with one, which missed. Its 16 rates of abstraction are off threefold on average, which passed. Its 12 other rates are off twentyfold, and their changes between like cases by 106%, which missed. The worst are its only two of transition metals: Ti(NMe2)4 with NH3 is ten million times too slow, for no known reason, and Fe(CO)4 with H2, which changes spin, 20,000 times too fast. Its 20 activation energies are off by 7 kJ/mol (42%), which missed. In that order CCSD(T), which lacks that Ti case, is off by 6%, 16%, elevenfold, eightfold and 21%. Four more cases have no calculated rate. Nearly all the rates are of silanes and germanes, and none is of Mo, W, Ru, Rh or Ir, nor of an exchange between centres, a silylation, an addition to an oxo or a transfer of O.", "In 47 random cases with a rate, most of them small, a separate search from other random starts gave one over ten times higher in 1 (2%), by 300,000 times, and over ten times lower in 2.", "DFT refines only the potential's lowest saddle for a stage, unless that fails. "], "molecules": {"Ru(dmbd)(CO)2": {"spin": "singlet", "charges_e": ["Ru +0.30"], "dipole_D": 3.22, "symmetry_number": 1}, "GeH4": {"spin": "singlet", "reacting_bonds": ["Ge–H 1.53 Å, order 0.96"], "charges_e": ["Ge +0.24"], "dipole_D": 0.0, "symmetry_number": 12}, "RuH(GeH3)(dmbd)(CO)2": {"spin": "singlet", "reacting_bonds": ["Ru–Ge 2.48 Å, order 0.73", "Ru–H 1.63 Å, order 0.64"], "charges_e": ["Ru +0.25"], "dipole_D": 3.03, "symmetry_number": 1}}, "the_parted_bond_in_the_product": "Ge–H 2.03 Å, order 0.24", "reaction_enthalpy_at_298_K_kJ_mol": {"ωB97M-V": -112.4, "PW6B95-D3(BJ)": -100.7, "PBE0-D3(BJ)": -110.3, "r²SCAN-D4": -104.4, "range": "11.7 kJ/mol, 11% of their mean size", "signs": "agree"}, "of_which_zero_point_kJ_mol": 9.3, "reaction_entropy_at_298_K_J_mol_K": -164.5, "ωB97M-V_reaction_free_energy_at_1_bar_kJ_mol": {"100 °C": -50.9, "200 °C": -34.6, "300 °C": -18.5, "400 °C": -2.7}, "paths": [{"whole_spin": "singlet", "tries": 80, "path": "The lowest found. A lower one may exist.", "stages": [{"no_barrier": "On the potential the free reactants can fall together into the product with no barrier. ωB97X-D3(BJ) single points at 19 places on that approach, from +5 to -133 kJ/mol over those molecules in their lowest spins, show none over 4 kJ/mol, though one between two of them wouldn't show, and that functional and basis tend to bind more than ωB97M-V does."}]}], "rates": {"no_saddle": "The methods enter only by the reaction's free energy, so their agreement says nothing of the rate's error.", "°C": [100, 200, 300, 400], "log10_rate_constant_cm3_per_molecule_and_s": {"hard spheres": [-9.5, -9.5, -9.4, -9.4]}, "ωB97M-V_log10_chance_per_collision": [0.0, 0.0, 0.0, 0.0], "ωB97M-V_limited_at_300_°C_by": "the reactants' meeting, so this is only a ceiling, and the need to line up can make the real rate far lower"}, "doubts": ["A single product has to lose its energy in collisions, so at a reactor's low pressure the rate can be far lower, or the product may fall apart in another way."], "notes_on_the_results": {"doubts": ["In the product the parted bond is only 0.50 Å longer than it was, so some of it remains, as a bridge or as in a σ complex."]}, "run_times": ["search over shapes, conformers and spins, with the learned potential OrbMol-v2, 2 runs (5 to 21 atoms): 10 to 119 s each on 4 vCPUs (AMD EPYC, Intel Xeon).", "ωB97X-D3(BJ) relaxations and vibrations, and single points in four functionals, in PySCF (21 atoms): 2,797 s on 8 vCPUs (AMD EPYC).", "ωB97X-D3(BJ) relaxations and vibrations, and single points in four functionals, in PySCF (5 atoms): 24 s on 4 vCPUs (AMD EPYC).", "search over shapes, conformers and spins, with the learned potential OrbMol-v2 (26 atoms): 187 s on 16 vCPUs (AMD EPYC).", "ωB97X-D3(BJ) relaxations and vibrations, and single points in four functionals, in PySCF (26 atoms): 4,800 s on 16 vCPUs (AMD EPYC).", "search for a reaction's path, with the learned potential OrbMol-v2 (26 atoms): 883 s on 16 vCPUs (AMD EPYC).", "ωB97X-D3(BJ) single points along a path, in PySCF (26 atoms): 1,057 s on 16 vCPUs (AMD EPYC)."]}